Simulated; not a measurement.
{"material": "R-3 BaSnF₆(01-12) on P6₃/mmc BaAgP(10-12)", "family": "junctions of semiconductors and insulators", "design": {"substrate": "BaAgP", "film": "BaSnF6", "fit": 1}, "method": "One abrupt interface between two stoichiometric slabs in vacuum, at 0 K, with the film strained to the substrate. Indices are on the axes of each space group's standard setting. Each crystal was relaxed beforehand in r²SCAN+rVV10 in VASP. The learned potential PET-MAD ranked its faces and endings, and with D3 chose the arrangement, and but for magnetic metals and some other magnets set the film's thinning and inner displacements and each slab's far face, which DFT holds as they are. r²SCAN+rVV10 in our DFT code (PAW, 480 eV, dipole correction) relaxed up to 6 Å on each side of the interface, and the same atoms of each slab alone, for up to three pairs of endings. The values are those of the pair with the highest work of separation less the cost of its two cuts, which is the potential's less what the bare slabs gain in DFT. Band edges are those of the unstrained bulk crystals in HSE06, plus any spin–orbit shift from r²SCAN in VASP, lined up by the atoms' potentials in each slab's middle, and followed to the interface along any field there.", "check_against_measurements": {"summary": "The valence offsets were compared with published measurements on 103 pairs, whatever face was measured, and the conduction offsets on 40, many of them derived from measured gaps. They were 0.91 and 0.93 eV off (root mean square). Half of the valence offsets were within 0.38 eV, but 19 missed by over 1 eV, and the worst by 3.9 eV. Sorted afterwards, those with a face that is said to be made neutral by a partly filled plane, or with a warning of a field, did no better than predicting no change, and those with a gap of over 6 eV were about 1.2 eV off. The work and the dipole are unchecked. About a fifth of the library was added after this comparison: most of its magnets, ordered alloys and semimetals, every crystal of over 24 atoms, and those with Pr, Nd or a noble gas.", "properties": {"valence offset": {"bar": "missed, with a mean error in a change of 0.92 eV, against a bar of 0.35 and 1.76 for predicting no change", "least_change_taken_as_resolved": "0.95 eV"}, "conduction offset": {"bar": "missed, with a mean error in a change of 0.70 eV, against a bar of 0.35 and 1.42 for predicting no change", "least_change_taken_as_resolved": "0.95 eV"}}}, "warnings": ["Nothing tests how far the two crystals would react in time, or whether this interface could be grown. Other faces, endings or oxygen contents can give very different values."], "caution": "Some of these results are doubtful; see the notes after them.", "substrate": {"formula": "BaAgP", "space_group": "P6_3/mmc", "lattice_lengths_A": [4.484, 4.484, 8.865], "face": "(10-12)", "cells_in_the_ending": 1, "outer_planes_before_relaxing": "AgP, Ba₂ at 0.5 Å, AgP at 1.0 Å, AgP at 2.9 Å", "on_the_relaxed_bare_face": "each element's outermost atom lies at a depth of 0.0 Å for Ag, 0.0 Å for Ba and 0.1 Å for P", "hse06_gap_eV": 0.73, "r2scan_rvv10_gap_without_spin_orbit_coupling_eV": 0.39, "spin_orbit_coupling_included": true, "bare_ionisation_energy_eV": 3.17, "bare_electron_affinity_eV": 2.44}, "film": {"formula": "BaSnF6", "space_group": "R-3", "lattice_lengths_A": [7.32, 7.32, 7.318], "face": "(01-12)", "cells_in_the_ending": 1, "outer_planes_before_relaxing": "F, F at 0.9 Å, F at 1.3 Å, BaSn at 1.8 Å", "on_the_relaxed_bare_face": "each element's outermost atom lies at a depth of 0.0 Å for F, 1.7 Å for Sn and 2.0 Å for Ba", "note": "The lattice lengths are the unstrained crystal's, and the bare levels the strained film's.", "hse06_gap_eV": 7.75, "r2scan_rvv10_gap_without_spin_orbit_coupling_eV": 6.27, "spin_orbit_coupling_included": true, "bare_ionisation_energy_eV": 11.17, "bare_electron_affinity_eV": 3.42}, "fit": "3 cells of BaSnF₆(01-12) on 2 of BaAgP(10-12), with [2-201] along [1-210], in 105.7 Å² and 240 atoms; the film is strained by +3.2% and −4.5% in the plane and +0.2% along its normal", "values": {"valence_offset_eV": -7.31, "conduction_offset_eV": -0.29, "work_of_separation_J_per_m2": 1.08, "shortest_distance_across_A": 2.45, "interface_dipole_eV": 0.69, "alignment": "staggered (type II), with the lower conduction edge in BaSnF₆ and the higher valence edge in BaAgP"}, "standard_errors": {"valence_offset_eV": 0.2, "conduction_offset_eV": 0.2, "interface_dipole_eV": 0.2}, "definitions": {"valence_offset_eV": "The film's valence edge less the substrate's.", "conduction_offset_eV": "The film's conduction edge less the substrate's.", "work_of_separation_J_per_m2": "The energy to part the interface into two relaxed slabs, with the film still strained.", "shortest_distance_across_A": "The shortest distance between an atom of the substrate and one of the film.", "interface_dipole_eV": "How far joining raises the film's levels against the substrate's, from where a common vacuum level puts them.", "standard_errors": "Rough allowances for tied endings, a field in a slab, charge in r²SCAN's bands or a semimetal's gap on the k-mesh. They aren't statistical, and leave out the method's own error."}, "search": ["the learned potential PET-MAD, with D3's dispersion, relaxed 32 placings, and has a work of separation of 1.37 J/m² for this one", "BaAgP ends, before relaxing and in one cell of its face, in AgP, Ba₂ at 0.5 Å, AgP at 1.0 Å, AgP at 2.9 Å", "BaSnF₆ ends, before relaxing and in one cell of its face, in F, F at 0.9 Å, F at 1.3 Å, BaSn at 1.8 Å"], "other_endings": [], "bonding": "shortest distance across 2.45 Å (Sn–P, the film's atom first); contacts within 1.17 times their covalent radii and 0.7 Å of both atoms' shortest: Sn–P 0.9 per nm² at 2.45 Å, F–Ba 9.5 per nm² at 2.54–3.17 Å, Ba–P 0.9 per nm² at 3.20 Å", "structure": {"cell_A": [[8.967, 0.0, 0.0], [0.0, 11.785, 0.0], [0.0, 0.0, 56.0]], "symbols": "Ag P Ba Ba Ag P Ag P Ba Ba Ag P Ag P Ba Ba Ag P Ag P Ba Ba Ag P Ag P Ba Ba Ag P Ag P Ba Ba Ag P Ag P Ba Ba Ag P Ag P Ba Ba Ag P Ag P Ba Ba Ag P Ag P Ba Ba Ag P Ag P Ba Ba Ag P Ag P Ba Ba Ag P Ag P Ba Ba Ag P Ag P Ba Ba Ag P Ag P Ba Ba Ag P Ag P Ba Ba Ag P F F F Ba Sn F F F F F F Ba Sn F F F F F F Ba Sn F F F F F F Ba Sn F F F F F F Ba Sn F F F F F F Ba Sn F F F F F F Ba Sn F F F F F F Ba Sn F F F F F F Ba Sn F F F F F F Ba Sn F F F F F F Ba Sn F F F F F F Ba Sn F F F F F F Ba Sn F F F F F F Ba Sn F F F F F F Ba Sn F F F F F F Ba Sn F F F F F F Ba Sn F F F F F F Ba Sn F F F", "substrate_atoms": 96, "positions_from_the_learned_potential_A": [[2.24, 2.5, 6.94], [4.49, 8.08, 6.91], [2.24, 5.83, 6.94], [8.96, 11.4, 7.22], [2.25, 9.01, 7.59], [0.0, 3.05, 7.59], [4.49, 4.91, 9.49], [2.24, 10.85, 9.52], [8.97, 8.24, 10.09], [2.24, 2.37, 10.15], [0.0, 11.63, 10.56], [2.24, 5.68, 10.53], [2.24, 7.4, 12.51], [4.48, 1.51, 12.51], [2.24, 10.78, 13.0], [0.0, 4.88, 13.0], [2.24, 2.36, 13.48], [0.0, 8.26, 13.48], [4.48, 9.96, 15.43], [2.24, 4.07, 15.43], [0.0, 1.55, 15.92], [2.24, 7.44, 15.92], [0.0, 4.92, 16.4], [2.24, 10.82, 16.4], [2.24, 0.74, 18.35], [4.48, 6.63, 18.35], [2.24, 4.11, 18.84], [0.0, 10.0, 18.84], [2.24, 7.48, 19.32], [0.0, 1.59, 19.32], [4.48, 3.3, 21.27], [2.24, 9.19, 21.27], [0.0, 6.67, 21.76], [2.24, 0.78, 21.76], [0.0, 10.04, 22.24], [2.24, 4.15, 22.24], [2.24, 5.83, 24.22], [4.5, 11.78, 24.18], [2.24, 9.23, 24.67], [8.94, 3.31, 24.62], [2.25, 0.75, 25.23], [8.94, 6.69, 25.1], [4.41, 8.35, 27.07], [2.23, 2.73, 26.85], [0.11, 11.67, 28.07], [2.23, 5.88, 27.64], [0.03, 3.06, 27.83], [2.23, 9.27, 27.85], [6.73, 2.5, 6.94], [0.0, 8.08, 6.91], [6.73, 5.83, 6.94], [4.48, 11.4, 7.22], [6.73, 9.01, 7.59], [4.49, 3.05, 7.59], [0.0, 4.91, 9.49], [6.73, 10.85, 9.52], [4.48, 8.24, 10.09], [6.72, 2.37, 10.15], [4.49, 11.63, 10.56], [6.73, 5.68, 10.53], [6.73, 7.4, 12.51], [8.97, 1.51, 12.51], [6.73, 10.78, 13.0], [4.48, 4.88, 13.0], [6.73, 2.36, 13.48], [4.48, 8.26, 13.48], [8.97, 9.96, 15.43], [6.73, 4.07, 15.43], [4.48, 1.55, 15.92], [6.73, 7.44, 15.92], [4.48, 4.92, 16.4], [6.73, 10.82, 16.4], [6.73, 0.74, 18.35], [8.97, 6.63, 18.35], [6.73, 4.11, 18.84], [4.48, 10.0, 18.84], [6.73, 7.48, 19.32], [4.48, 1.59, 19.32], [8.97, 3.3, 21.27], [6.73, 9.19, 21.27], [4.48, 6.67, 21.76], [6.73, 0.78, 21.76], [4.48, 10.04, 22.24], [6.73, 4.15, 22.24], [6.72, 5.85, 24.22], [8.96, 11.78, 24.17], [6.72, 9.23, 24.67], [4.5, 3.31, 24.63], [6.75, 0.77, 25.3], [4.49, 6.7, 25.09], [0.05, 8.37, 27.08], [6.73, 2.52, 27.21], [4.53, 11.6, 28.0], [6.66, 5.83, 27.76], [4.44, 3.05, 27.84], [6.72, 9.15, 27.8], [3.21, 7.08, 49.09], [5.85, 6.86, 48.03], [0.76, 8.55, 47.88], [8.48, 6.43, 47.1], [3.99, 6.52, 47.43], [6.88, 4.47, 46.71], [2.17, 6.43, 46.51], [0.61, 4.34, 45.8], [4.67, 6.1, 45.6], [0.11, 7.99, 44.88], [7.38, 6.02, 44.53], [5.82, 3.95, 44.13], [1.33, 3.98, 43.99], [1.23, 5.88, 43.51], [8.52, 3.89, 43.14], [3.92, 5.72, 42.65], [8.06, 7.57, 42.21], [6.46, 5.48, 41.73], [1.79, 7.46, 41.36], [0.2, 5.42, 40.84], [4.69, 5.42, 40.84], [7.58, 3.38, 40.32], [2.91, 5.36, 39.96], [7.29, 7.19, 39.47], [5.45, 5.12, 39.04], [0.86, 6.95, 38.55], [8.15, 5.0, 38.18], [6.56, 2.96, 37.66], [8.05, 6.89, 37.67], [1.97, 4.86, 37.14], [6.27, 6.83, 36.78], [1.68, 8.67, 36.29], [8.81, 6.59, 35.86], [7.2, 4.53, 35.3], [2.5, 6.39, 34.9], [0.85, 4.38, 34.58], [5.41, 4.43, 34.52], [5.42, 6.3, 33.87], [0.77, 8.26, 33.5], [8.11, 6.16, 32.99], [6.08, 4.02, 32.69], [1.61, 6.29, 31.35], [0.03, 4.02, 31.68], [4.27, 5.72, 31.42], [8.64, 5.88, 31.12], [8.46, 7.79, 30.72], [6.88, 5.2, 30.45], [0.1, 5.58, 29.17], [6.2, 3.15, 49.09], [8.84, 2.93, 48.03], [3.75, 4.62, 47.88], [2.5, 2.51, 47.1], [6.97, 2.59, 47.43], [0.9, 0.54, 46.71], [5.16, 2.5, 46.51], [3.6, 0.41, 45.8], [7.66, 2.18, 45.6], [3.09, 4.06, 44.88], [1.4, 2.09, 44.53], [8.81, 0.03, 44.13], [4.32, 0.05, 43.99], [4.22, 1.96, 43.51], [2.54, 11.74, 43.14], [6.91, 1.79, 42.65], [2.08, 3.65, 42.21], [0.49, 1.55, 41.73], [4.78, 3.53, 41.36], [3.19, 1.49, 40.84], [7.68, 1.49, 40.84], [1.6, 11.24, 40.32], [5.9, 1.43, 39.96], [1.31, 3.27, 39.47], [8.44, 1.19, 39.04], [3.85, 3.03, 38.55], [2.17, 1.07, 38.18], [0.58, 10.82, 37.66], [2.07, 2.97, 37.67], [4.96, 0.93, 37.14], [0.3, 2.9, 36.78], [4.67, 4.74, 36.29], [2.83, 2.66, 35.86], [1.16, 0.62, 35.18], [5.49, 2.52, 34.94], [3.8, 0.57, 34.61], [8.28, 0.46, 34.46], [8.21, 2.37, 33.91], [3.64, 4.31, 33.64], [1.99, 2.46, 32.88], [8.89, 0.13, 32.62], [4.39, 2.06, 31.29], [2.69, 0.13, 32.0], [7.1, 1.95, 31.41], [2.42, 1.87, 31.06], [2.54, 3.7, 30.34], [0.53, 1.65, 30.41], [2.64, 0.68, 29.47], [0.22, 11.01, 49.09], [2.86, 10.79, 48.03], [6.74, 0.69, 47.88], [5.49, 10.36, 47.1], [1.0, 10.45, 47.43], [3.89, 8.39, 46.71], [8.15, 10.36, 46.51], [6.59, 8.27, 45.8], [1.68, 10.03, 45.6], [6.08, 0.13, 44.88], [4.39, 9.95, 44.53], [2.83, 7.88, 44.13], [7.31, 7.91, 43.99], [7.21, 9.81, 43.51], [5.53, 7.82, 43.14], [0.93, 9.65, 42.65], [5.07, 11.5, 42.21], [3.48, 9.41, 41.73], [7.77, 11.39, 41.36], [6.18, 9.35, 40.84], [1.7, 9.35, 40.84], [4.59, 7.31, 40.32], [8.89, 9.29, 39.96], [4.3, 11.12, 39.47], [2.46, 9.05, 39.04], [6.84, 10.88, 38.55], [5.16, 8.93, 38.18], [3.57, 6.89, 37.66], [5.06, 10.82, 37.67], [7.95, 8.79, 37.14], [3.28, 10.76, 36.78], [7.66, 0.81, 36.29], [5.82, 10.52, 35.86], [4.25, 8.39, 35.33], [8.5, 10.35, 34.95], [6.94, 8.36, 34.55], [2.45, 8.32, 34.52], [2.57, 10.18, 33.91], [6.45, 0.35, 33.65], [6.74, 9.71, 32.18], [3.35, 7.93, 32.75], [8.6, 10.33, 30.24], [5.79, 7.67, 30.72], [1.89, 9.52, 31.14], [6.56, 9.54, 30.22], [6.48, 11.72, 29.89], [4.54, 10.05, 30.35], [4.39, 5.61, 28.88]], "relaxed_positions_A": [[2.24, 2.5, 6.94], [4.49, 8.08, 6.91], [2.24, 5.83, 6.94], [8.96, 11.4, 7.22], [2.25, 9.01, 7.59], [0.0, 3.05, 7.59], [4.49, 4.91, 9.49], [2.24, 10.85, 9.52], [8.97, 8.24, 10.09], [2.24, 2.37, 10.15], [0.0, 11.63, 10.56], [2.24, 5.68, 10.53], [2.24, 7.4, 12.51], [4.48, 1.51, 12.51], [2.24, 10.78, 13.0], [0.0, 4.88, 13.0], [2.24, 2.36, 13.48], [0.0, 8.26, 13.48], [4.48, 9.96, 15.43], [2.24, 4.07, 15.43], [0.0, 1.55, 15.92], [2.24, 7.44, 15.92], [0.0, 4.92, 16.4], [2.24, 10.82, 16.4], [2.24, 0.74, 18.35], [4.48, 6.63, 18.35], [2.24, 4.11, 18.84], [0.0, 10.0, 18.84], [2.24, 7.48, 19.32], [0.0, 1.59, 19.32], [4.48, 3.3, 21.27], [2.24, 9.19, 21.27], [0.0, 6.67, 21.76], [2.24, 0.78, 21.76], [0.0, 10.04, 22.24], [2.24, 4.15, 22.24], [2.24, 5.82, 24.2], [4.51, 11.73, 24.25], [2.24, 9.18, 24.67], [8.97, 3.28, 24.62], [2.26, 0.72, 25.23], [8.94, 6.63, 25.15], [4.44, 8.26, 27.11], [2.26, 2.59, 26.98], [0.1, 11.59, 27.88], [2.26, 5.81, 27.55], [0.05, 3.01, 27.88], [2.23, 9.2, 27.89], [6.73, 2.5, 6.94], [0.0, 8.08, 6.91], [6.73, 5.83, 6.94], [4.48, 11.4, 7.22], [6.73, 9.01, 7.59], [4.49, 3.05, 7.59], [0.0, 4.91, 9.49], [6.73, 10.85, 9.52], [4.48, 8.24, 10.09], [6.72, 2.37, 10.15], [4.49, 11.63, 10.56], [6.73, 5.68, 10.53], [6.73, 7.4, 12.51], [8.97, 1.51, 12.51], [6.73, 10.78, 13.0], [4.48, 4.88, 13.0], [6.73, 2.36, 13.48], [4.48, 8.26, 13.48], [8.97, 9.96, 15.43], [6.73, 4.07, 15.43], [4.48, 1.55, 15.92], [6.73, 7.44, 15.92], [4.48, 4.92, 16.4], [6.73, 10.82, 16.4], [6.73, 0.74, 18.35], [8.97, 6.63, 18.35], [6.73, 4.11, 18.84], [4.48, 10.0, 18.84], [6.73, 7.48, 19.32], [4.48, 1.59, 19.32], [8.97, 3.3, 21.27], [6.73, 9.19, 21.27], [4.48, 6.67, 21.76], [6.73, 0.78, 21.76], [4.48, 10.04, 22.24], [6.73, 4.15, 22.24], [6.73, 5.81, 24.2], [8.96, 11.73, 24.25], [6.73, 9.19, 24.65], [4.5, 3.28, 24.62], [6.74, 0.73, 25.32], [4.5, 6.64, 25.12], [0.03, 8.28, 27.13], [6.74, 2.45, 27.3], [4.49, 11.53, 27.87], [6.71, 5.75, 27.64], [4.46, 2.98, 27.93], [6.71, 9.02, 27.91], [3.18, 7.14, 49.0], [5.82, 6.92, 47.94], [0.73, 8.61, 47.79], [8.45, 6.5, 47.02], [3.95, 6.58, 47.34], [6.85, 4.53, 46.63], [2.14, 6.49, 46.42], [0.58, 4.4, 45.71], [4.64, 6.17, 45.51], [0.07, 8.05, 44.79], [7.35, 6.08, 44.45], [5.79, 4.01, 44.05], [1.3, 4.04, 43.9], [1.2, 5.95, 43.42], [8.48, 3.95, 43.05], [3.89, 5.78, 42.56], [8.03, 7.64, 42.13], [6.43, 5.54, 41.64], [1.76, 7.52, 41.27], [0.17, 5.48, 40.75], [4.66, 5.48, 40.76], [7.55, 3.45, 40.23], [2.88, 5.42, 39.87], [7.26, 7.26, 39.38], [5.41, 5.18, 38.95], [0.83, 7.02, 38.46], [8.12, 5.06, 38.1], [6.52, 3.02, 37.58], [8.02, 6.96, 37.58], [1.94, 4.92, 37.06], [6.24, 6.89, 36.7], [1.65, 8.73, 36.21], [8.78, 6.65, 35.77], [7.18, 4.57, 35.28], [2.48, 6.46, 34.91], [0.86, 4.45, 34.35], [5.4, 4.47, 34.44], [5.37, 6.35, 33.86], [0.71, 8.31, 33.51], [8.04, 6.18, 32.99], [6.07, 4.04, 32.63], [1.57, 6.07, 31.72], [-0.12, 4.04, 31.65], [4.29, 5.86, 31.33], [8.64, 5.94, 31.12], [8.68, 7.87, 30.84], [6.87, 5.38, 30.4], [0.2, 5.67, 29.23], [6.16, 3.21, 49.0], [8.81, 2.99, 47.94], [3.72, 4.68, 47.79], [2.47, 2.57, 47.02], [6.94, 2.65, 47.34], [0.87, 0.6, 46.63], [5.13, 2.56, 46.42], [3.57, 0.47, 45.71], [7.63, 2.24, 45.51], [3.06, 4.12, 44.79], [1.37, 2.15, 44.45], [8.78, 0.09, 44.05], [4.29, 0.12, 43.9], [4.19, 2.02, 43.42], [2.51, 11.81, 43.05], [6.88, 1.85, 42.56], [2.05, 3.71, 42.13], [0.46, 1.61, 41.64], [4.75, 3.59, 41.27], [3.16, 1.55, 40.75], [7.65, 1.55, 40.76], [1.57, 11.3, 40.23], [5.87, 1.49, 39.87], [1.28, 3.33, 39.38], [8.4, 1.25, 38.95], [3.82, 3.09, 38.46], [2.14, 1.13, 38.1], [0.55, 10.88, 37.58], [2.04, 3.03, 37.58], [4.93, 0.99, 37.06], [0.26, 2.97, 36.7], [4.64, 4.8, 36.21], [2.8, 2.72, 35.77], [1.12, 0.66, 35.17], [5.48, 2.58, 34.97], [3.78, 0.67, 34.42], [8.26, 0.53, 34.37], [8.2, 2.44, 33.87], [3.62, 4.36, 33.59], [1.95, 2.51, 32.83], [8.89, 0.19, 32.57], [4.41, 2.05, 31.48], [2.64, 0.21, 32.08], [7.08, 1.97, 31.19], [2.47, 1.9, 31.0], [2.65, 3.77, 30.41], [0.59, 1.7, 30.38], [2.71, 0.51, 29.6], [0.19, 11.07, 49.0], [2.83, 10.85, 47.94], [6.71, 0.75, 47.79], [5.46, 10.42, 47.02], [0.97, 10.51, 47.34], [3.86, 8.46, 46.63], [8.12, 10.42, 46.42], [6.56, 8.33, 45.71], [1.65, 10.09, 45.51], [6.05, 0.2, 44.79], [4.36, 10.01, 44.45], [2.8, 7.94, 44.05], [7.27, 7.97, 43.9], [7.18, 9.87, 43.42], [5.5, 7.88, 43.05], [0.9, 9.71, 42.56], [5.04, 11.56, 42.13], [3.44, 9.47, 41.64], [7.74, 11.45, 41.27], [6.15, 9.41, 40.75], [1.67, 9.41, 40.76], [4.56, 7.37, 40.23], [8.86, 9.35, 39.87], [4.27, 11.18, 39.38], [2.43, 9.11, 38.95], [6.81, 10.94, 38.46], [5.13, 8.99, 38.1], [3.54, 6.95, 37.58], [5.03, 10.88, 37.58], [7.92, 8.85, 37.06], [3.25, 10.82, 36.7], [7.63, 0.87, 36.21], [5.79, 10.58, 35.77], [4.22, 8.42, 35.3], [8.44, 10.43, 34.92], [6.94, 8.4, 34.26], [2.44, 8.36, 34.43], [2.56, 10.24, 33.91], [6.42, 0.49, 33.61], [6.82, 10.01, 32.22], [3.31, 7.99, 32.68], [8.54, 10.5, 30.21], [6.04, 7.78, 31.28], [1.86, 9.71, 31.03], [6.53, 9.59, 30.29], [6.24, 11.7, 29.96], [4.5, 9.89, 30.53], [4.44, 5.68, 28.87]], "largest_force_eV_per_A": 0.066}, "notes_on_the_results": {"warnings": ["In r²SCAN's narrower gaps the two crystals' bands overlap, so charge that passes between them may make the offsets too small.", "The joined cell has rearranged, moving an atom of F in BaSnF₆ by 4.5 Å, and another search could end elsewhere.", "The crystals have begun to react or mix, and the values include that. These atoms have lost at least half of their shortest bonds to their own crystal, and are bonded to the other: 1 F of BaSnF₆ (from Sn to Ba)."]}, "run_times": ["structure search with the learned potential PET-MAD and D3 (240 atoms): 1,191 s on 16 vCPUs (AMD EPYC).", "r²SCAN+rVV10 potentials and edges of a bulk crystal in our DFT code, 2 runs (6 to 8 atoms): 6 to 8 s each on 16 vCPUs (AMD EPYC).", "HSE06 band edges of a bulk crystal in our DFT code, 2 runs (6 to 8 atoms): 8 s each on 16 vCPUs (AMD EPYC).", "r²SCAN+rVV10 relaxation of a slab in our DFT code, 3 runs (96 to 240 atoms): 110 to 1,084 s each on 16 vCPUs (Intel Xeon).", "r²SCAN+rVV10 single point of a slab in our DFT code (240 atoms): 426 s on 60 vCPUs (Intel Xeon).", "r²SCAN+rVV10 single point of a slab in our DFT code, 2 runs (96 to 144 atoms): 94 to 145 s each on 16 vCPUs (Intel Xeon)."]}